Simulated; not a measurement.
{"series": "Wet etching by water, helped by acetic acid, with 3 further water molecules: Si(NH₂)₃ bound to N", "what_changes": "the group that leaves", "about": "These values are gathered from the members' own records, and the series may have further members that aren't given here. A pair of members is compared in the methods that have both. The methods disagree on it if two put it in opposite orders, each by more than any stated margin, and it's otherwise too close to tell if one is within that margin. Signs are counted likewise. A percentage is null where the mean size is within the margin. Agreement between methods doesn't show that they're right.", "quantities": [{"quantity": "the free-energy barrier at 25 °C, in kJ/mol, as the largest rise from the separate reactants, their complex or an intermediate", "methods_and_checks": ["Each cluster is a free molecule, whose name gives the bond that breaks after a dash, or as atoms 1 and 2 of its SMILES, and one step's rate isn't a film's etch rate. The functionals' values are def2-TZVPD single points by PySCF 2.15.1, in SMD water unless another continuum is named, on B3LYP-D4's structures, which a learned potential proposed, and with B3LYP-D4's vibrations. Any CCSD(T) is Psi4 1.11's DLPNO, with MP2's correction to the basis limit and ωB97M-V's solvation. The separate reactants are the cluster alone, and the etchant with its waters, each at 1 mol/L but for water, which is pure. Every method's barrier is along the path whose top is the lowest found by ωB97M-V, though it may start from a minimum beside that path, and every method's highest free energy is on that same path, which needn't be the lowest by the other methods. These calculations missed their check against measurements. ωB97M-V's barriers are 13 kJ/mol (17%) off on average for molecules in water, and order 49 of 53 clearly different pairs rightly, but its differences are about as far off as the measured ones are large. Against films' etch rates it's 27 kJ/mol (30%) off for Si, Ge and their compounds, and 44 (54%) too low for metals' oxides. It orders only 24 of 35 clear pairs of films rightly, and wrongly makes nitride faster than silica in dilute HF, and Ge slower than Si in H₂O₂.", "Water's own path also runs in such a bath, so a barrier above water's doesn't mean that this etchant slows the step."]}, {"quantity": "the path's highest free energy above the separate reactants at 25 °C, in kJ/mol", "methods_and_checks": ["Each cluster is a free molecule, whose name gives the bond that breaks after a dash, or as atoms 1 and 2 of its SMILES, and one step's rate isn't a film's etch rate. The functionals' values are def2-TZVPD single points by PySCF 2.15.1, in SMD water unless another continuum is named, on B3LYP-D4's structures, which a learned potential proposed, and with B3LYP-D4's vibrations. Any CCSD(T) is Psi4 1.11's DLPNO, with MP2's correction to the basis limit and ωB97M-V's solvation. The separate reactants are the cluster alone, and the etchant with its waters, each at 1 mol/L but for water, which is pure. Every method's barrier is along the path whose top is the lowest found by ωB97M-V, though it may start from a minimum beside that path, and every method's highest free energy is on that same path, which needn't be the lowest by the other methods. These calculations missed their check against measurements. ωB97M-V's barriers are 13 kJ/mol (17%) off on average for molecules in water, and order 49 of 53 clearly different pairs rightly, but its differences are about as far off as the measured ones are large. Against films' etch rates it's 27 kJ/mol (30%) off for Si, Ge and their compounds, and 44 (54%) too low for metals' oxides. It orders only 24 of 35 clear pairs of films rightly, and wrongly makes nitride faster than silica in dilute HF, and Ge slower than Si in H₂O₂.", "Water's own path also runs in such a bath, so a barrier above water's doesn't mean that this etchant slows the step."], "members": [{"member": "Si(NH₂)₃–NH₂", "ωB97M-V": 25.3, "PBE0-D3(BJ)": 23.6, "r²SCAN-D4": 18.0, "LC-ωPBE-D3(BJ)": 25.4, "ωB97M-V in C-PCM": 38.7}, {"member": "Si(NH₂)₃–NHSiH₃", "ωB97M-V": 31.6, "PBE0-D3(BJ)": 26.6, "r²SCAN-D4": 25.2, "LC-ωPBE-D3(BJ)": 28.2, "ωB97M-V in C-PCM": 48.5}, {"member": "Si(NH₂)₃–N(SiH₃)₂", "ωB97M-V": 29.2, "PBE0-D3(BJ)": 25.2, "r²SCAN-D4": 21.9, "LC-ωPBE-D3(BJ)": 27.7, "ωB97M-V in C-PCM": 42.5}], "agreement": {"margin": 4.0, "all methods": {"on_each_member's_sign": {"agree": 3, "disagree": 0}, "on_each_pair's_order": {"agree": 0, "disagree": 0, "too_close_to_tell": 3}}, "PBE0-D3(BJ) against ωB97M-V": {"on_each_member's_sign": {"agree": 3, "disagree": 0}, "on_each_pair's_order": {"agree": 0, "disagree": 0, "too_close_to_tell": 3}, "mean_difference": -3.57, "mean_absolute_difference_as_percent_of_the_mean_size": 12.4, "mean_absolute_difference_in_changes_between_members_as_percent_of_their_mean_size": 52.4}, "r²SCAN-D4 against ωB97M-V": {"on_each_member's_sign": {"agree": 3, "disagree": 0}, "on_each_pair's_order": {"agree": 1, "disagree": 0, "too_close_to_tell": 2}, "mean_difference": -7.0, "mean_absolute_difference_as_percent_of_the_mean_size": 24.4, "mean_absolute_difference_in_changes_between_members_as_percent_of_their_mean_size": 14.3}, "LC-ωPBE-D3(BJ) against ωB97M-V": {"on_each_member's_sign": {"agree": 3, "disagree": 0}, "on_each_pair's_order": {"agree": 0, "disagree": 0, "too_close_to_tell": 3}, "mean_difference": -1.6, "mean_absolute_difference_as_percent_of_the_mean_size": 5.8, "mean_absolute_difference_in_changes_between_members_as_percent_of_their_mean_size": 55.6}, "ωB97M-V in C-PCM against ωB97M-V": {"on_each_member's_sign": {"agree": 3, "disagree": 0}, "on_each_pair's_order": {"agree": 1, "disagree": 0, "too_close_to_tell": 2}, "mean_difference": 14.5, "mean_absolute_difference_as_percent_of_the_mean_size": 50.6, "mean_absolute_difference_in_changes_between_members_as_percent_of_their_mean_size": 57.1}}}]}